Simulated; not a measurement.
{"formula": "BiZr2Se6", "space_group": "C2/m", "property": "Bader charges", "method": {"name": "r²SCAN+rVV10, with Bader's analysis of the density", "program": "our DFT code", "known_error": "In our tests on over 100 crystals, our DFT code's and VASP's mean charges of an element differed by 0.01 e in the median, and by about 0.3 e at most, in perchlorates, where our DFT code's match a calculation with all the electrons."}, "notes": ["Sites are numbered by element in the order of the structure's list, and are given only where an element's atoms differ by 0.05 e or more.", "A Bader charge is not an oxidation state: in a salt it's usually smaller, and in an alloy it also counts how the atoms share the space.", "Our own script averages the atoms' charges, and gives any maximum of the density on a bond between two like atoms of a non-metal or metalloid to those atoms.", "Electrons between the atoms, as in an electride, count as an atom's unless the density has a maximum there.", "The values leave out spin–orbit coupling."], "values": {"mean_charges_e": {"Bi": 1.13, "Zr": 2.03, "Se": -0.86}, "charges_of_unlike_sites_e": {"Se1": -0.9, "Se2": -1.0, "Se3": -0.7}, "mean_basin_volumes_Å3": {"Zr": 13.4, "Bi": 22.5, "Se": 32.1}}, "structure": {"cell": {"a": 17.435, "b": 3.827, "c": 7.381, "beta": 100.72}, "sites": [["Zr", "4i", 0.3307, 0, 0.6613], ["Bi", "2a", 0, 0, 0], ["Se", "4i", 0.1691, 0, 0.0853], ["Se", "4i", 0.173, 0, 0.599], ["Se", "4i", 0.4892, 0, 0.7056]], "relaxed_in": "r²SCAN+rVV10", "starting_structure": "a guess, made by putting other elements into a known structure and scaling its cell"}, "ground_state": {"method": "r²SCAN+rVV10", "program": "our DFT code", "energy_above_hull_meV_per_atom": 100, "magnetic_order": "none"}, "run_times": {"this_property": ["Our DFT code, r²SCAN+rVV10 single point with Bader charges (9 atoms, 392 k-points): 19 s on 16 vCPUs (AMD EPYC)."]}}